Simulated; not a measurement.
{"material": "I4/mmm Bi₂O₂Te(112) on P6₃mc InN(10-10)", "family": "junctions of semiconductors and insulators", "design": {"substrate": "InN", "film": "Bi2O2Te", "fit": 1}, "method": "One abrupt interface between two stoichiometric slabs in vacuum, at 0 K, with the film strained to the substrate. Indices are on the axes of each space group's standard setting. Each crystal was relaxed beforehand in r²SCAN+rVV10 in VASP. The learned potential PET-MAD ranked its faces and endings, and with D3 chose the arrangement, and but for magnetic metals and some other magnets set the film's thinning and inner displacements and each slab's far face, which DFT holds as they are. r²SCAN+rVV10 in our DFT code (PAW, 480 eV, dipole correction) relaxed up to 6 Å on each side of the interface, and the same atoms of each slab alone, for up to three pairs of endings. The values are those of the pair with the highest work of separation less the cost of its two cuts, which is the potential's less what the bare slabs gain in DFT. Band edges are those of the unstrained bulk crystals in HSE06, plus any spin–orbit shift, lined up by the atoms' potentials in each slab's middle, and followed to the interface along any field there. The spin–orbit shifts of InN and Bi₂O₂Te are HSE06's own, on that build. They're how far the whole zone's edges move, against the mean potential, when the coupling is turned on. A bare slab's levels follow its field only until a band edge reaches the Fermi level, but the dipole follows it all the way, as the joined cell's levels do.", "check_against_measurements": {"summary": "The valence offsets were compared with published measurements on 103 pairs, whatever face was measured, and the conduction offsets on 40, many of them derived from measured gaps. They were 0.91 and 0.93 eV off (root mean square). Half of the valence offsets were within 0.38 eV, but 19 missed by over 1 eV, and the worst by 3.9 eV. Sorted afterwards, those with a face that is said to be made neutral by a partly filled plane, or with a warning of a field, did no better than predicting no change, and those with a gap of over 6 eV were about 1.2 eV off. The work and the dipole are unchecked. About a fifth of the library was added after this comparison: most of its magnets, ordered alloys and semimetals, every crystal of over 24 atoms, and those with Pr, Nd or a noble gas.", "properties": {"valence offset": {"bar": "missed, with a mean error in a change of 0.92 eV, against a bar of 0.35 and 1.76 for predicting no change", "least_change_taken_as_resolved": "0.95 eV"}, "conduction offset": {"bar": "missed, with a mean error in a change of 0.70 eV, against a bar of 0.35 and 1.42 for predicting no change", "least_change_taken_as_resolved": "0.95 eV"}}}, "known_limit": "Our DFT code often warns that a k-mesh, which is shifted off Γ, lacks the crystal's symmetry. For 107 bulk crystals with that warning, the HSE06 gaps were within 0.1 eV of VASP's. Its effect on the slabs is untested.", "warnings": ["Nothing tests how far the two crystals would react in time, or whether this interface could be grown. Other faces, endings or oxygen contents can give very different values."], "caution": "Some of these results are doubtful; see the notes after them.", "substrate": {"formula": "InN", "space_group": "P6_3mc", "lattice_lengths_A": [3.54, 3.54, 5.723], "face": "(10-10)", "cells_in_the_ending": 1, "outer_planes_before_relaxing": "InN, InN at 1.0 Å", "on_the_relaxed_bare_face": "each element's outermost atom lies at a depth of 0.0 Å for N and 0.3 Å for In", "hse06_gap_eV": 0.68, "r2scan_rvv10_gap_without_spin_orbit_coupling_eV": 0.04, "spin_orbit_coupling_included": true, "bare_ionisation_energy_eV": 5.9, "bare_electron_affinity_eV": 5.22}, "film": {"formula": "Bi2O2Te", "space_group": "I4/mmm", "lattice_lengths_A": [3.98, 3.98, 12.696], "face": "(112)", "cells_in_the_ending": 1, "outer_planes_before_relaxing": "Bi, O₂Te at 0.8 Å, Bi at 1.6 Å, Bi at 2.6 Å", "on_the_relaxed_bare_face": "each element's outermost atom lies at a depth of 0.0 Å for Bi, 0.3 Å for Te and 0.4 Å for O", "note": "The lattice lengths are the unstrained crystal's, and the bare levels the strained film's.", "hse06_gap_eV": 0.1, "r2scan_rvv10_gap_without_spin_orbit_coupling_eV": 0.18, "spin_orbit_coupling_included": true, "bare_ionisation_energy_eV": null, "bare_electron_affinity_eV": null}, "fit": "1 cell of Bi₂O₂Te(112) on 2 of InN(10-10), with [1-10] along [0001], in 40.5 Å² and 109 atoms; the film is strained by +2.0% and +1.7% in the plane and −0.9% along its normal", "values": {"valence_offset_eV": 1.24, "conduction_offset_eV": 0.65, "work_of_separation_J_per_m2": 1.49, "shortest_distance_across_A": 2.28, "interface_dipole_eV": 0.02, "alignment": "a broken gap (type III), with the lower conduction edge in InN and the higher valence edge in Bi₂O₂Te"}, "standard_errors": {"valence_offset_eV": 0.2, "conduction_offset_eV": 0.2, "interface_dipole_eV": 0.2}, "definitions": {"valence_offset_eV": "The film's valence edge less the substrate's.", "conduction_offset_eV": "The film's conduction edge less the substrate's.", "work_of_separation_J_per_m2": "The energy to part the interface into two relaxed slabs, with the film still strained.", "shortest_distance_across_A": "The shortest distance between an atom of the substrate and one of the film.", "interface_dipole_eV": "How far joining raises the film's levels against the substrate's, from where a common vacuum level puts them.", "standard_errors": "Rough allowances for tied endings, a field in a slab, charge in r²SCAN's bands or a semimetal's gap on the k-mesh. They aren't statistical, and leave out the method's own error."}, "search": ["the learned potential PET-MAD, with D3's dispersion, relaxed 32 placings, and has a work of separation of 1.52 J/m² for this one", "InN ends, before relaxing and in one cell of its face, in InN, InN at 1.0 Å", "Bi₂O₂Te ends, before relaxing and in one cell of its face, in Bi, O₂Te at 0.8 Å, Bi at 1.6 Å, Bi at 2.6 Å"], "other_endings": [], "bonding": "shortest distance across 2.28 Å (Bi–N, the film's atom first); contacts within 1.17 times their covalent radii and 0.7 Å of both atoms' shortest: Bi–N 4.9 per nm² at 2.28–2.37 Å, Te–In 4.9 per nm² at 2.89–2.97 Å", "structure": {"cell_A": [[0.0, 5.723, 0.0], [-7.081, 0.0, 0.0], [0.0, 0.0, 60.48]], "symbols": "In N In N In N In N In N In N In N In N In N In N In N In N In N In N In N In N In N In N In N In N In N In N In N In N In N In N In N In N In N In N In N In N Bi O O Te Bi Bi O O Te Bi Bi O O Te Bi Bi O O Te Bi Bi O O Te Bi Bi O O Te Bi Bi O O Te Bi Bi O O Te Bi Bi O O Te Bi", "substrate_atoms": 64, "positions_from_the_learned_potential_A": [[-1.77, 5.55, 7.77], [-1.77, 3.54, 7.48], [-3.54, 2.88, 8.41], [-3.54, 0.72, 8.49], [-0.0, 5.71, 10.59], [-0.0, 3.56, 10.53], [-1.77, 2.89, 11.54], [-1.77, 0.71, 11.55], [-1.77, 0.01, 13.6], [-1.77, 3.57, 13.6], [-3.54, 2.87, 14.62], [-3.54, 0.7, 14.62], [-0.0, 0.01, 16.66], [-0.0, 3.57, 16.66], [-1.77, 2.87, 17.69], [-1.77, 0.7, 17.69], [-1.77, 0.01, 19.73], [-1.77, 3.57, 19.73], [-3.54, 2.87, 20.75], [-3.54, 0.7, 20.75], [-0.0, 0.01, 22.8], [-0.0, 3.57, 22.8], [-1.77, 2.87, 23.82], [-1.77, 0.7, 23.82], [-1.76, 0.02, 25.86], [-1.75, 3.57, 25.87], [-3.55, 2.87, 26.8], [-3.55, 0.71, 26.88], [-7.03, 0.01, 28.96], [-7.06, 3.57, 28.98], [-1.81, 2.9, 29.83], [-1.76, 0.74, 29.84], [-5.31, 5.55, 7.77], [-5.31, 3.54, 7.48], [-0.0, 2.88, 8.41], [-0.0, 0.72, 8.49], [-3.54, 5.71, 10.59], [-3.54, 3.56, 10.53], [-5.31, 2.89, 11.54], [-5.31, 0.71, 11.55], [-5.31, 0.01, 13.6], [-5.31, 3.57, 13.6], [-7.08, 2.87, 14.62], [-7.08, 0.7, 14.62], [-3.54, 0.01, 16.66], [-3.54, 3.57, 16.66], [-5.31, 2.87, 17.69], [-5.31, 0.7, 17.69], [-5.31, 0.01, 19.73], [-5.31, 3.57, 19.73], [-7.08, 2.87, 20.75], [-7.08, 0.7, 20.75], [-3.54, 0.01, 22.8], [-3.54, 3.57, 22.8], [-5.31, 2.87, 23.82], [-5.31, 0.7, 23.82], [-5.31, 0.01, 25.85], [-5.33, 3.57, 25.86], [-7.07, 2.86, 26.88], [-7.06, 0.7, 26.92], [-3.58, 0.01, 28.92], [-3.58, 3.58, 28.81], [-5.28, 2.84, 29.93], [-5.3, 0.68, 30.1], [-3.0, 0.4, 53.0], [-4.71, 4.79, 52.58], [-4.71, 1.74, 52.58], [-1.39, 3.26, 52.73], [-6.34, 0.41, 51.89], [-4.17, 3.26, 51.08], [-5.99, 1.81, 50.15], [-5.99, 4.72, 50.15], [-2.43, 0.4, 50.15], [-0.52, 3.27, 49.45], [-5.43, 0.37, 48.35], [-0.05, 4.72, 47.61], [-0.05, 1.84, 47.61], [-3.6, 3.28, 47.62], [-1.72, 0.44, 46.85], [-6.59, 3.23, 45.81], [-1.21, 1.85, 45.06], [-1.21, 4.7, 45.06], [-4.76, 0.42, 45.07], [-2.89, 3.3, 44.3], [-0.67, 0.37, 43.26], [-2.37, 4.72, 42.51], [-2.37, 1.84, 42.51], [-5.93, 3.28, 42.52], [-4.05, 0.44, 41.75], [-1.84, 3.23, 40.71], [-3.54, 1.85, 39.96], [-3.54, 4.7, 39.96], [-0.01, 0.42, 39.97], [-5.21, 3.3, 39.2], [-3.0, 0.37, 38.16], [-4.7, 4.72, 37.42], [-4.7, 1.84, 37.41], [-1.17, 3.28, 37.42], [-6.37, 0.41, 36.49], [-4.18, 3.25, 35.69], [-5.84, 1.89, 34.85], [-5.84, 4.65, 34.84], [-2.38, 0.42, 35.06], [-0.33, 3.26, 34.14], [-5.48, 0.4, 32.41], [-0.06, 4.74, 32.2], [-0.08, 1.8, 32.28], [-3.56, 3.29, 32.22], [-1.76, 0.38, 32.06]], "relaxed_positions_A": [[-1.77, 5.55, 7.77], [-1.77, 3.54, 7.48], [-3.54, 2.88, 8.41], [-3.54, 0.72, 8.49], [-0.0, 5.71, 10.59], [-0.0, 3.56, 10.53], [-1.77, 2.89, 11.54], [-1.77, 0.71, 11.55], [-1.77, 0.01, 13.6], [-1.77, 3.57, 13.6], [-3.54, 2.87, 14.62], [-3.54, 0.7, 14.62], [0.0, 0.01, 16.66], [0.0, 3.57, 16.66], [-1.77, 2.87, 17.69], [-1.77, 0.7, 17.69], [-1.77, 0.01, 19.73], [-1.77, 3.57, 19.73], [-3.54, 2.87, 20.75], [-3.54, 0.7, 20.75], [0.0, 0.01, 22.8], [0.0, 3.57, 22.8], [-1.77, 2.87, 23.82], [-1.77, 0.7, 23.82], [-1.76, 0.02, 25.88], [-1.75, 3.57, 25.86], [-3.55, 2.87, 26.82], [-3.56, 0.71, 26.87], [-7.03, 0.02, 28.97], [-7.07, 3.57, 28.99], [-1.82, 2.9, 29.86], [-1.77, 0.75, 29.8], [-5.31, 5.55, 7.77], [-5.31, 3.54, 7.48], [0.0, 2.88, 8.41], [-0.0, 0.72, 8.49], [-3.54, 5.71, 10.59], [-3.54, 3.56, 10.53], [-5.31, 2.89, 11.54], [-5.31, 0.71, 11.55], [-5.31, 0.01, 13.6], [-5.31, 3.57, 13.6], [-7.08, 2.87, 14.62], [-7.08, 0.7, 14.62], [-3.54, 0.01, 16.66], [-3.54, 3.57, 16.66], [-5.31, 2.87, 17.69], [-5.31, 0.7, 17.69], [-5.31, 0.01, 19.73], [-5.31, 3.57, 19.73], [-7.08, 2.87, 20.75], [-7.08, 0.7, 20.75], [-3.54, 0.01, 22.8], [-3.54, 3.57, 22.8], [-5.31, 2.87, 23.82], [-5.31, 0.7, 23.82], [-5.32, 0.01, 25.85], [-5.34, 3.57, 25.85], [-7.08, 2.86, 26.9], [-7.06, 0.7, 26.91], [-3.59, 0.02, 28.93], [-3.59, 3.59, 28.82], [-5.3, 2.86, 29.97], [-5.31, 0.69, 30.08], [-2.95, 0.4, 53.01], [-4.66, 4.79, 52.58], [-4.66, 1.73, 52.59], [-1.34, 3.26, 52.74], [-6.29, 0.4, 51.89], [-4.12, 3.25, 51.08], [-5.94, 1.8, 50.16], [-5.94, 4.71, 50.16], [-2.38, 0.4, 50.15], [-0.47, 3.26, 49.45], [-5.38, 0.37, 48.36], [0.0, 4.71, 47.62], [0.0, 1.83, 47.61], [-3.55, 3.28, 47.62], [-1.67, 0.44, 46.85], [-6.54, 3.23, 45.81], [-1.16, 1.85, 45.07], [-1.16, 4.7, 45.07], [-4.71, 0.41, 45.07], [-2.84, 3.3, 44.3], [-0.62, 0.37, 43.26], [-2.32, 4.71, 42.52], [-2.32, 1.83, 42.52], [-5.88, 3.28, 42.53], [-4.0, 0.44, 41.76], [-1.79, 3.23, 40.71], [-3.49, 1.85, 39.97], [-3.49, 4.7, 39.97], [0.04, 0.41, 39.98], [-5.16, 3.3, 39.21], [-2.95, 0.37, 38.16], [-4.65, 4.71, 37.42], [-4.65, 1.83, 37.42], [-1.12, 3.28, 37.43], [-6.34, 0.4, 36.54], [-4.15, 3.24, 35.7], [-5.82, 1.89, 34.85], [-5.82, 4.64, 34.85], [-2.28, 0.43, 35.08], [-0.33, 3.25, 34.22], [-5.52, 0.41, 32.43], [-0.07, 4.75, 32.17], [-0.1, 1.81, 32.26], [-3.56, 3.31, 32.23], [-1.78, 0.38, 32.06]], "largest_force_eV_per_A": 0.014}, "notes_on_the_results": {"warnings": ["r²SCAN all but closes InN's gap, so its edges are less sure.", "Spin–orbit coupling may close or invert Bi₂O₂Te's gap, so its edges may be out by a few tenths of an eV.", "In r²SCAN's narrower gaps the two crystals' bands overlap, so charge that passes between them may make the offsets too small.", "The comparison with measurements had no search of the whole zone, and took every spin–orbit shift from r²SCAN, so it doesn't test how the edges of InN and Bi₂O₂Te are found here."], "why_null": "Values of bare_ionisation_energy_eV and bare_electron_affinity_eV that aren't known to be sound are left out."}, "run_times": ["structure search with the learned potential PET-MAD and D3 (109 atoms): 184 s on 16 vCPUs (AMD EPYC).", "r²SCAN+rVV10 potentials and edges of a bulk crystal in our DFT code, 2 runs (4 to 5 atoms): 4 to 5 s each on 16 vCPUs (AMD EPYC, Intel Xeon).", "HSE06 band edges of a bulk crystal in our DFT code, 2 runs (4 to 5 atoms): 6 s each on 16 vCPUs (AMD EPYC).", "r²SCAN+rVV10 relaxation of a slab in our DFT code, 3 runs (45 to 109 atoms): 50 to 830 s each on 16 vCPUs (Intel Xeon).", "r²SCAN+rVV10 single point of a slab in our DFT code, 3 runs (45 to 109 atoms): 37 to 183 s each on 16 vCPUs (Intel Xeon).", "HSE06 band edges of InN, at listed points and over the zone, in our DFT code (4 atoms): 10 s on 16 vCPUs (AMD EPYC).", "HSE06 band edges of InN over the zone, without and with spin–orbit coupling, each started from r²SCAN, in our DFT code (4 atoms): 100 s on 16 vCPUs (Intel Xeon).", "HSE06 band edges of Bi₂O₂Te, at listed points and over the zone, in our DFT code (5 atoms): 12 s on 16 vCPUs (AMD EPYC).", "HSE06 band edges of Bi₂O₂Te over the zone, without and with spin–orbit coupling, each started from r²SCAN, in our DFT code (5 atoms): 234 s on 16 vCPUs (Intel Xeon)."]}